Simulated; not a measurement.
{"series": "Clusters of 3 Ag atoms", "what_changes": "the substrate", "about": "These values are gathered from the members' own records, and the series may have further members that aren't given here. A pair of members is compared in the methods that have both. The methods disagree on it if two put it in opposite orders, each by more than any stated margin, and it's otherwise too close to tell if one is within that margin. Signs are counted likewise. A percentage is null where the mean size is within the margin. Agreement between methods doesn't show that they're right.", "quantities": [{"quantity": "binding per atom, against lone adatoms, in eV", "methods_and_checks": ["Slab DFT in our DFT code, on the lowest flat and heaped clusters that a search with learned potentials and DFT found. Each semilocal method relaxed those, and any hybrid's or VASP's values are single points. A positive binding is a gain. One that breaks or much stretches a bond of the slab counts as reacted, and is used only where no other was found, or where most clusters react. A cluster is heaped if an atom sits on top of others, or stands over 1.2 Å above one and clearly further from the slab, so an upright one counts. Any other is called flat, and can be tilted, puckered or even three-dimensional. Either may be a saddle. This method missed our own marks against measurements. In r²SCAN+rVV10, dimers' binding on metals had a median error of 47% (0.09 eV; always guessing the measured median gives 34%), too strong in 6 of 14, with the right sign in 10 of 11 changes over 0.1 eV. Lone atoms' binding, nearly all on metals, had a median error of 26% (0.53 eV; always guessing the measured median gives 15%), too strong in 21 of 26, with the right sign in 48 of 62 changes over 0.1 eV. Whether the flat cluster of six is the lower gave the observed wetting in 50 of 59 pairs, and wrongly said 'wets' in 9 and 'does not wet' in 0, while guessing that metals alone are wetted gets 50. No nitride, silica or passivated face was among these. The search can miss a form's lowest cluster, and the slab, its mesh or a sheet's cell can be too small. A search of twice the effort from another seed, on 25 random pairs whose surface mostly stays intact, ended over 0.1 eV lower for 8 of 129 structures and as much higher for 1 (by at most 1.2 eV, or 11% of that one's binding against free atoms). It found 6 forms that the first hadn't, and missed 3. With a denser mesh (and a metal one layer thicker) or a wider sheet, the binding per atom of 12 clusters of four against free atoms moved by at most 0.09 eV (2%). Heaped less flat moved by at most 0.11 eV (10% of its mean size), but for one case whose new search missed the lowest heap, by 2.0 eV."], "members": [{"member": "4H-SiC(0001), with one H on each top Si atom", "r²SCAN+rVV10": 0.9, "PBEsol": 0.94, "rev-vdW-DF2": 0.87}, {"member": "Ag(111)", "r²SCAN+rVV10": 0.16, "RPBE": 0.07, "PBEsol": 0.15}, {"member": "Al(111)", "r²SCAN+rVV10": 0.27, "RPBE": 0.15, "PBEsol": 0.26}, {"member": "Co(0001)", "RPBE": 0.04, "r²SCAN+rVV10": 0.13}, {"member": "Cu(100)", "r²SCAN+rVV10": 0.17, "RPBE": 0.11, "PBEsol": 0.17}, {"member": "Cu(111)", "r²SCAN+rVV10": 0.1, "RPBE": 0.0, "PBEsol": 0.11}, {"member": "Ir(111)", "r²SCAN+rVV10": 0.11, "RPBE": 0.03, "PBEsol": 0.12}, {"member": "Mo(110)", "r²SCAN+rVV10": 0.11, "RPBE": 0.03, "PBEsol": 0.12}, {"member": "Mo(110), with half a layer of O in threefold hollows (2×1)", "note": "Its own record lists doubts.", "r²SCAN+rVV10": 0.19, "RPBE": 0.13, "PBEsol": 0.2}, {"member": "Pt(111)", "note": "Its own record lists doubts.", "r²SCAN+rVV10": 0.09, "RPBE": 0.01, "PBEsol": 0.12}, {"member": "Rh(111)", "note": "Its own record lists doubts.", "PBEsol": 0.18, "r²SCAN+rVV10": 0.18, "RPBE": 0.09}, {"member": "Ru(0001)", "note": "Its own record lists doubts.", "r²SCAN+rVV10": 0.12, "RPBE": 0.03, "PBEsol": 0.12}, {"member": "Ru(0001), with a full layer of H in fcc hollows", "r²SCAN+rVV10": 0.3, "RPBE": 0.3, "PBEsol": 0.32}, {"member": "Ru(0001), with a quarter layer of O in hcp hollows (2×2)", "note": "Its own record lists doubts.", "r²SCAN+rVV10": 0.2, "RPBE": 0.07, "PBEsol": 0.19}, {"member": "Si(100)-(2×1), with one H on each dimer atom", "note": "Its flat form's atoms differ in height by 1.1 Å, so that form isn't a level layer.", "r²SCAN+rVV10": 0.45, "PBEsol": 0.32, "rev-vdW-DF2": 0.42}, {"member": "Si(111), with one CH₃ on each top Si atom", "note": "A cluster on top may be only metastable, and bindings can't be compared between metals here.", "r²SCAN+rVV10": 0.93, "PBEsol": 1.03, "rev-vdW-DF2": 0.88}, {"member": "Si(111), with one H on each top Si atom", "note": "Its flat form's atoms differ in height by 1.1 Å, so that form isn't a level layer.", "r²SCAN+rVV10": 0.82, "PBEsol": 0.65, "rev-vdW-DF2": 0.79}, {"member": "Ta(110)", "r²SCAN+rVV10": 0.01, "RPBE": -0.04, "PBEsol": 0.03}, {"member": "Ti(0001)", "note": "Its own record lists doubts.", "PBEsol": 0.08, "r²SCAN+rVV10": 0.17, "RPBE": 0.06}, {"member": "TiN(111), with a full layer of F in the places of the next N", "r²SCAN+rVV10": 1.02, "RPBE": 0.79, "PBEsol": 1.11}, {"member": "TiN(111), with a full layer of NH in the places of the next N", "note": "Its own record lists doubts.", "r²SCAN+rVV10": 0.87, "RPBE": 0.62, "PBEsol": 0.84}, {"member": "TiN(111), with a full layer of O in the places of the next N", "r²SCAN+rVV10": 0.59, "RPBE": 0.67, "PBEsol": 0.68}, {"member": "W(110)", "r²SCAN+rVV10": 0.08, "RPBE": 0.01, "PBEsol": 0.09}, {"member": "W(110), with half a layer of O in threefold hollows (2×1)", "r²SCAN+rVV10": 0.16, "RPBE": 0.09, "PBEsol": 0.17}, {"member": "a free monolayer of MoS₂, with one top S in 16 missing", "note": "The lone adatom sits in the cell's one vacancy, so a binding against lone adatoms or smaller clusters sets one cluster on one vacancy against parts that each have their own. It's far weaker than the binding of an atom that arrives over the perfect sheet, and a negative value doesn't mean that the atoms repel. Its flat form's atoms differ in height by 1.8 Å, so that form isn't a level layer. Its own record lists doubts.", "r²SCAN+rVV10": -0.48, "PBEsol": -0.44, "rev-vdW-DF2": -0.34}, {"member": "bare AlN(10-10)", "r²SCAN+rVV10": 0.59, "PBEsol": 0.66, "rev-vdW-DF2": 0.57}, {"member": "bare C54-TiSi₂(001)", "note": "The surface reacts, and a lower structure may well have been missed.", "r²SCAN+rVV10": -0.37, "RPBE": -0.15, "PBEsol": -0.21}, {"member": "bare CoSi₂(111), ending in a Si–Co–Si trilayer", "r²SCAN+rVV10": -0.34, "RPBE": -0.29}, {"member": "bare GaAs(110)", "note": "Its own record lists doubts.", "r²SCAN+rVV10": 0.44, "PBEsol": 0.46, "rev-vdW-DF2": 0.42}, {"member": "bare GaN(10-10)", "r²SCAN+rVV10": 0.57, "PBEsol": 0.64, "rev-vdW-DF2": 0.53}, {"member": "bare Ge(100), with buckled dimers (p(2×2))", "note": "Its heaped form reaches 1.2 Å deeper than the flat one, into the surface or a hollow of it, and so isn't a mound on top. In PBEsol and rev-vdW-DF2 its lone adatom is another, from a wider search. Its own record lists doubts.", "r²SCAN+rVV10": 0.28, "PBEsol": 0.18, "rev-vdW-DF2": 0.18}, {"member": "bare InP(110)", "r²SCAN+rVV10": 0.42, "PBEsol": 0.43, "rev-vdW-DF2": 0.4}, {"member": "bare MgO(100)", "note": "Its flat form's atoms differ in height by 1.2 Å, so that form isn't a level layer.", "r²SCAN+rVV10": 0.77, "PBEsol": 0.86, "rev-vdW-DF2": 0.75}, {"member": "bare NiAl(110)", "r²SCAN+rVV10": 0.07, "RPBE": 0.02}, {"member": "bare NiSi(010), in the setting Pnma, whose b is the shortest axis", "note": "The surface reacts, and a lower structure may well have been missed.", "r²SCAN+rVV10": 0.06, "RPBE": 0.01}, {"member": "bare RuAl(110)", "note": "Its own record lists doubts.", "PBEsol": 0.17, "r²SCAN+rVV10": 0.2, "RPBE": 0.08}, {"member": "bare RuO₂(110)", "note": "Its own record lists doubts.", "PBEsol": 0.65, "r²SCAN+rVV10": 0.73, "RPBE": 0.56}, {"member": "bare Si(100), with buckled dimers (p(2×2))", "note": "In PBEsol its lone adatom is another, from a wider search. Its own record lists doubts.", "r²SCAN+rVV10": 0.11, "PBEsol": 0.05, "rev-vdW-DF2": 0.08}, {"member": "bare TaC(100)", "r²SCAN+rVV10": 0.44, "RPBE": 0.22, "PBEsol": 0.45}, {"member": "bare TiC(100)", "r²SCAN+rVV10": 0.49, "RPBE": 0.5, "PBEsol": 0.49}, {"member": "bare TiN(100)", "note": "Its own record lists doubts.", "r²SCAN+rVV10": 0.42, "RPBE": 0.31, "PBEsol": 0.44}, {"member": "bare TiN(111), ending in Ti", "note": "Its own record lists doubts.", "PBEsol": 0.12, "r²SCAN+rVV10": 0.15, "RPBE": 0.02}, {"member": "bare WC(0001), ending in W", "r²SCAN+rVV10": -0.01, "RPBE": -0.03, "PBEsol": 0.06}, {"member": "bare ZrN(100)", "note": "Its own record lists doubts.", "r²SCAN+rVV10": 0.2, "RPBE": 0.0, "PBEsol": 0.21}, {"member": "bare cubic TaN(100), distorted", "note": "Its own record lists doubts.", "PBEsol": 0.32, "r²SCAN+rVV10": 0.27, "RPBE": 0.16}, {"member": "bare monoclinic HfO₂(-111)", "r²SCAN+rVV10": 0.82, "PBEsol": 0.92, "rev-vdW-DF2": 0.82}, {"member": "bare rutile TiO₂(110)", "note": "Its own record lists doubts.", "r²SCAN+rVV10": 0.9, "PBEsol": 0.95, "rev-vdW-DF2": 0.91}, {"member": "bare wurtzite ZnO(10-10)", "r²SCAN+rVV10": 0.73, "PBEsol": 0.81, "rev-vdW-DF2": 0.67}, {"member": "bare α-Al₂O₃(0001)", "note": "Its flat form's atoms differ in height by 1.2 Å, so that form isn't a level layer.", "r²SCAN+rVV10": 0.91, "PBEsol": 1.04, "rev-vdW-DF2": 0.92}, {"member": "bare β-Mo₂N(001)", "note": "Its own record lists doubts.", "PBEsol": -0.08, "r²SCAN+rVV10": -0.03, "RPBE": -0.1}, {"member": "bare β-Si₃N₄(0001)", "note": "Its flat form's atoms differ in height by 1.0 Å, so that form isn't a level layer.", "r²SCAN+rVV10": 0.14, "PBEsol": 0.16, "rev-vdW-DF2": 0.27}, {"member": "bare θ-TaN(0001), ending in Ta", "note": "Its own record lists doubts.", "PBEsol": 0.06, "r²SCAN+rVV10": 0.01, "RPBE": -0.04}, {"member": "graphene", "r²SCAN+rVV10": 1.01, "PBEsol": 1.15, "rev-vdW-DF2": 0.93}, {"member": "hydroxylated monoclinic HfO₂(-111), with 2.3 terminal OH and 2.3 bridging OH per nm²", "r²SCAN+rVV10": 0.88, "PBEsol": 0.96, "rev-vdW-DF2": 0.84}, {"member": "hydroxylated α-Al₂O₃(0001), with 15.3 bridging OH per nm²", "r²SCAN+rVV10": 0.8, "PBEsol": 0.95, "rev-vdW-DF2": 0.81}, {"member": "monolayer 1T-HfS₂", "note": "Its own record lists doubts.", "r²SCAN+rVV10": 0.4, "PBEsol": 0.25, "rev-vdW-DF2": 0.39}, {"member": "monolayer 1T-SnS₂", "note": "Its own record lists doubts.", "r²SCAN+rVV10": 0.2, "PBEsol": 0.08, "rev-vdW-DF2": 0.12}, {"member": "monolayer MoSe₂", "note": "Its own record lists doubts.", "r²SCAN+rVV10": 0.71, "PBEsol": 0.72, "rev-vdW-DF2": 0.67}, {"member": "monolayer MoS₂", "note": "Its own record lists doubts.", "r²SCAN+rVV10": 0.72, "PBEsol": 0.74, "rev-vdW-DF2": 0.69}, {"member": "monolayer WSe₂", "r²SCAN+rVV10": 0.76, "PBEsol": 0.77, "rev-vdW-DF2": 0.72}, {"member": "monolayer WS₂", "r²SCAN+rVV10": 0.78, "PBEsol": 0.8, "rev-vdW-DF2": 0.74}, {"member": "monolayer h-BN", "r²SCAN+rVV10": 0.93, "PBEsol": 1.07, "rev-vdW-DF2": 0.9}, {"member": "α-cristobalite SiO₂(101) with 2.4 OSiMe₃ and 2.4 OH per nm²", "note": "Its flat form's atoms differ in height by 1.2 Å, so that form isn't a level layer. Its own record lists doubts.", "r²SCAN+rVV10": 0.96, "PBEsol": 1.07, "rev-vdW-DF2": 0.88}, {"member": "α-cristobalite SiO₂(101) with 4.9 F per nm²", "r²SCAN+rVV10": 0.92, "PBEsol": 1.03, "rev-vdW-DF2": 0.85}, {"member": "α-cristobalite SiO₂(101) with 4.9 single silanols per nm²", "note": "Its own record lists doubts.", "r²SCAN+rVV10": 0.95, "PBEsol": 1.08, "rev-vdW-DF2": 0.96}, {"member": "β-Si₃N₄(10-10) with 4.5 NH₂ and 4.5 NH per nm²", "note": "Its own record lists doubts.", "r²SCAN+rVV10": 1.08, "PBEsol": 1.17, "rev-vdW-DF2": 1.06}, {"member": "θ-TaN(0001), with a full layer of NH in the places of the next N", "note": "In r²SCAN+rVV10 its lone adatom is another, from a wider search. Its own record lists doubts.", "PBEsol": 1.01, "r²SCAN+rVV10": 0.97, "RPBE": 0.7}], "agreement": {"margin": 0.04, "PBEsol against r²SCAN+rVV10": {"on_each_member's_sign": {"agree": 59, "disagree": 0, "too_close_to_tell": 4}, "on_each_pair's_order": {"agree": 1690, "disagree": 10, "too_close_to_tell": 253}, "mean_difference": 0.0235, "mean_absolute_difference_as_percent_of_the_mean_size": 11.8, "mean_absolute_difference_in_changes_between_members_as_percent_of_their_mean_size": 18.7}, "RPBE against r²SCAN+rVV10": {"on_each_member's_sign": {"agree": 21, "disagree": 0, "too_close_to_tell": 15}, "on_each_pair's_order": {"agree": 488, "disagree": 3, "too_close_to_tell": 139}, "mean_difference": -0.085, "mean_absolute_difference_as_percent_of_the_mean_size": 38.6, "mean_absolute_difference_in_changes_between_members_as_percent_of_their_mean_size": 30.7}, "rev-vdW-DF2 against r²SCAN+rVV10": {"on_each_member's_sign": {"agree": 31, "disagree": 0}, "on_each_pair's_order": {"agree": 396, "disagree": 2, "too_close_to_tell": 67}, "mean_difference": -0.0226, "mean_absolute_difference_as_percent_of_the_mean_size": 6.2, "mean_absolute_difference_in_changes_between_members_as_percent_of_their_mean_size": 13.8}}}, {"quantity": "energy per atom over the bulk metal, in eV", "methods_and_checks": ["Slab DFT in our DFT code, on the lowest flat and heaped clusters that a search with learned potentials and DFT found. Each semilocal method relaxed those, and any hybrid's or VASP's values are single points. A positive binding is a gain. One that breaks or much stretches a bond of the slab counts as reacted, and is used only where no other was found, or where most clusters react. A cluster is heaped if an atom sits on top of others, or stands over 1.2 Å above one and clearly further from the slab, so an upright one counts. Any other is called flat, and can be tilted, puckered or even three-dimensional. Either may be a saddle. This method missed our own marks against measurements. In r²SCAN+rVV10, dimers' binding on metals had a median error of 47% (0.09 eV; always guessing the measured median gives 34%), too strong in 6 of 14, with the right sign in 10 of 11 changes over 0.1 eV. Lone atoms' binding, nearly all on metals, had a median error of 26% (0.53 eV; always guessing the measured median gives 15%), too strong in 21 of 26, with the right sign in 48 of 62 changes over 0.1 eV. Whether the flat cluster of six is the lower gave the observed wetting in 50 of 59 pairs, and wrongly said 'wets' in 9 and 'does not wet' in 0, while guessing that metals alone are wetted gets 50. No nitride, silica or passivated face was among these. The search can miss a form's lowest cluster, and the slab, its mesh or a sheet's cell can be too small. A search of twice the effort from another seed, on 25 random pairs whose surface mostly stays intact, ended over 0.1 eV lower for 8 of 129 structures and as much higher for 1 (by at most 1.2 eV, or 11% of that one's binding against free atoms). It found 6 forms that the first hadn't, and missed 3. With a denser mesh (and a metal one layer thicker) or a wider sheet, the binding per atom of 12 clusters of four against free atoms moved by at most 0.09 eV (2%). Heaped less flat moved by at most 0.11 eV (10% of its mean size), but for one case whose new search missed the lowest heap, by 2.0 eV."], "members": [{"member": "4H-SiC(0001), with one H on each top Si atom", "r²SCAN+rVV10": 1.9, "PBEsol": 1.74, "rev-vdW-DF2": 1.64}, {"member": "Ag(111)", "r²SCAN+rVV10": 0.62, "RPBE": 0.4, "PBEsol": 0.6}, {"member": "Al(111)", "r²SCAN+rVV10": 0.51, "RPBE": 0.11, "PBEsol": 0.33}, {"member": "Co(0001)", "RPBE": 0.03, "r²SCAN+rVV10": 0.21}, {"member": "Cu(100)", "r²SCAN+rVV10": 0.17, "RPBE": 0.01, "PBEsol": 0.15}, {"member": "Cu(111)", "r²SCAN+rVV10": 0.35, "RPBE": 0.17, "PBEsol": 0.35}, {"member": "Ir(111)", "r²SCAN+rVV10": 0.1, "RPBE": -0.06, "PBEsol": 0.11}, {"member": "Mo(110)", "r²SCAN+rVV10": -0.01, "RPBE": -0.27, "PBEsol": -0.08}, {"member": "Mo(110), with half a layer of O in threefold hollows (2×1)", "note": "Its own record lists doubts.", "r²SCAN+rVV10": 0.59, "RPBE": 0.39, "PBEsol": 0.55}, {"member": "Pt(111)", "note": "Its own record lists doubts.", "r²SCAN+rVV10": 0.02, "RPBE": -0.11, "PBEsol": 0.08}, {"member": "Rh(111)", "note": "Its own record lists doubts.", "PBEsol": 0.12, "r²SCAN+rVV10": 0.13, "RPBE": -0.04}, {"member": "Ru(0001)", "note": "Its own record lists doubts.", "r²SCAN+rVV10": 0.04, "RPBE": -0.16, "PBEsol": 0.01}, {"member": "Ru(0001), with a full layer of H in fcc hollows", "r²SCAN+rVV10": 0.87, "RPBE": 0.6, "PBEsol": 0.8}, {"member": "Ru(0001), with a quarter layer of O in hcp hollows (2×2)", "note": "Its own record lists doubts.", "r²SCAN+rVV10": 0.39, "RPBE": 0.27, "PBEsol": 0.39}, {"member": "Si(100)-(2×1), with one H on each dimer atom", "note": "Its flat form's atoms differ in height by 1.1 Å, so that form isn't a level layer.", "r²SCAN+rVV10": 1.52, "PBEsol": 1.26, "rev-vdW-DF2": 1.35}, {"member": "Si(111), with one CH₃ on each top Si atom", "note": "A cluster on top may be only metastable, and bindings can't be compared between metals here.", "r²SCAN+rVV10": 1.99, "PBEsol": 1.92, "rev-vdW-DF2": 1.73}, {"member": "Si(111), with one H on each top Si atom", "note": "Its flat form's atoms differ in height by 1.1 Å, so that form isn't a level layer.", "r²SCAN+rVV10": 1.73, "PBEsol": 1.51, "rev-vdW-DF2": 1.51}, {"member": "Ta(110)", "r²SCAN+rVV10": -0.3, "RPBE": -0.54, "PBEsol": -0.3}, {"member": "Ti(0001)", "note": "Its own record lists doubts.", "PBEsol": -0.27, "r²SCAN+rVV10": -0.01, "RPBE": -0.44}, {"member": "TiN(111), with a full layer of F in the places of the next N", "r²SCAN+rVV10": 1.94, "RPBE": 1.21, "PBEsol": 1.93}, {"member": "TiN(111), with a full layer of NH in the places of the next N", "note": "Its own record lists doubts.", "r²SCAN+rVV10": 1.63, "RPBE": 1.07, "PBEsol": 1.54}, {"member": "TiN(111), with a full layer of O in the places of the next N", "r²SCAN+rVV10": 1.29, "RPBE": 0.81, "PBEsol": 1.31}, {"member": "W(110)", "r²SCAN+rVV10": -0.08, "RPBE": -0.3, "PBEsol": -0.11}, {"member": "W(110), with half a layer of O in threefold hollows (2×1)", "r²SCAN+rVV10": 0.5, "RPBE": 0.31, "PBEsol": 0.46}, {"member": "a free monolayer of MoS₂, with one top S in 16 missing", "note": "Its flat form's atoms differ in height by 1.8 Å, so that form isn't a level layer. Its own record lists doubts.", "r²SCAN+rVV10": 0.98, "PBEsol": 0.95, "rev-vdW-DF2": 0.83}, {"member": "bare AlN(10-10)", "r²SCAN+rVV10": 0.91, "PBEsol": 0.85, "rev-vdW-DF2": 0.75}, {"member": "bare C54-TiSi₂(001)", "note": "The surface reacts, and a lower structure may well have been missed.", "r²SCAN+rVV10": 0.32, "RPBE": 0.15, "PBEsol": 0.26}, {"member": "bare CoSi₂(111), ending in a Si–Co–Si trilayer", "r²SCAN+rVV10": 0.07, "RPBE": -0.07}, {"member": "bare GaAs(110)", "note": "Its own record lists doubts.", "r²SCAN+rVV10": 0.86, "PBEsol": 0.74, "rev-vdW-DF2": 0.73}, {"member": "bare GaN(10-10)", "r²SCAN+rVV10": 0.9, "PBEsol": 0.9, "rev-vdW-DF2": 0.78}, {"member": "bare Ge(100), with buckled dimers (p(2×2))", "note": "Its heaped form reaches 1.2 Å deeper than the flat one, into the surface or a hollow of it, and so isn't a mound on top. In PBEsol and rev-vdW-DF2 its lone adatom is another, from a wider search. Its own record lists doubts.", "r²SCAN+rVV10": 0.58, "PBEsol": 0.58, "rev-vdW-DF2": 0.46}, {"member": "bare InP(110)", "r²SCAN+rVV10": 0.8, "PBEsol": 0.71, "rev-vdW-DF2": 0.67}, {"member": "bare MgO(100)", "note": "Its flat form's atoms differ in height by 1.2 Å, so that form isn't a level layer.", "r²SCAN+rVV10": 1.65, "PBEsol": 1.6, "rev-vdW-DF2": 1.45}, {"member": "bare NiAl(110)", "r²SCAN+rVV10": 0.26, "RPBE": 0.03}, {"member": "bare NiSi(010), in the setting Pnma, whose b is the shortest axis", "note": "The surface reacts, and a lower structure may well have been missed.", "r²SCAN+rVV10": 0.0, "RPBE": -0.17}, {"member": "bare RuAl(110)", "note": "Its own record lists doubts.", "PBEsol": 0.12, "r²SCAN+rVV10": 0.19, "RPBE": -0.06}, {"member": "bare RuO₂(110)", "note": "Its own record lists doubts.", "PBEsol": 0.8, "r²SCAN+rVV10": 0.73, "RPBE": 0.46}, {"member": "bare Si(100), with buckled dimers (p(2×2))", "note": "In PBEsol its lone adatom is another, from a wider search. Its own record lists doubts.", "r²SCAN+rVV10": 0.27, "PBEsol": 0.36, "rev-vdW-DF2": 0.29}, {"member": "bare TaC(100)", "r²SCAN+rVV10": 0.91, "RPBE": 0.64, "PBEsol": 0.82}, {"member": "bare TiC(100)", "r²SCAN+rVV10": 0.86, "RPBE": 0.49, "PBEsol": 0.78}, {"member": "bare TiN(100)", "note": "Its own record lists doubts.", "r²SCAN+rVV10": 1.18, "RPBE": 0.75, "PBEsol": 1.19}, {"member": "bare TiN(111), ending in Ti", "note": "Its own record lists doubts.", "PBEsol": -0.3, "r²SCAN+rVV10": -0.2, "RPBE": -0.51}, {"member": "bare WC(0001), ending in W", "r²SCAN+rVV10": 0.07, "RPBE": -0.13, "PBEsol": 0.0}, {"member": "bare ZrN(100)", "note": "Its own record lists doubts.", "r²SCAN+rVV10": 0.85, "RPBE": 0.54, "PBEsol": 0.94}, {"member": "bare cubic TaN(100), distorted", "note": "Its own record lists doubts.", "PBEsol": 0.84, "r²SCAN+rVV10": 0.88, "RPBE": 0.54}, {"member": "bare monoclinic HfO₂(-111)", "r²SCAN+rVV10": 1.37, "PBEsol": 1.4, "rev-vdW-DF2": 1.26}, {"member": "bare rutile TiO₂(110)", "note": "Its own record lists doubts.", "r²SCAN+rVV10": 1.19, "PBEsol": 1.2, "rev-vdW-DF2": 1.04}, {"member": "bare wurtzite ZnO(10-10)", "r²SCAN+rVV10": 1.09, "PBEsol": 1.09, "rev-vdW-DF2": 0.95}, {"member": "bare α-Al₂O₃(0001)", "note": "Its flat form's atoms differ in height by 1.2 Å, so that form isn't a level layer.", "r²SCAN+rVV10": 1.37, "PBEsol": 1.38, "rev-vdW-DF2": 1.19}, {"member": "bare β-Mo₂N(001)", "note": "Its own record lists doubts.", "PBEsol": 0.27, "r²SCAN+rVV10": 0.37, "RPBE": 0.16}, {"member": "bare β-Si₃N₄(0001)", "note": "Its flat form's atoms differ in height by 1.0 Å, so that form isn't a level layer.", "r²SCAN+rVV10": 0.52, "PBEsol": 0.5, "rev-vdW-DF2": 0.43}, {"member": "bare θ-TaN(0001), ending in Ta", "note": "Its own record lists doubts.", "PBEsol": -0.37, "r²SCAN+rVV10": -0.32, "RPBE": -0.53}, {"member": "graphene", "r²SCAN+rVV10": 1.88, "PBEsol": 1.84, "rev-vdW-DF2": 1.66}, {"member": "hydroxylated monoclinic HfO₂(-111), with 2.3 terminal OH and 2.3 bridging OH per nm²", "r²SCAN+rVV10": 1.42, "PBEsol": 1.48, "rev-vdW-DF2": 1.31}, {"member": "hydroxylated α-Al₂O₃(0001), with 15.3 bridging OH per nm²", "r²SCAN+rVV10": 1.73, "PBEsol": 1.68, "rev-vdW-DF2": 1.48}, {"member": "monolayer 1T-HfS₂", "note": "Its own record lists doubts.", "r²SCAN+rVV10": 1.29, "PBEsol": 1.14, "rev-vdW-DF2": 1.07}, {"member": "monolayer 1T-SnS₂", "note": "Its own record lists doubts.", "r²SCAN+rVV10": 1.21, "PBEsol": 1.07, "rev-vdW-DF2": 0.94}, {"member": "monolayer MoSe₂", "note": "Its own record lists doubts.", "r²SCAN+rVV10": 1.62, "PBEsol": 1.55, "rev-vdW-DF2": 1.4}, {"member": "monolayer MoS₂", "note": "Its own record lists doubts.", "r²SCAN+rVV10": 1.59, "PBEsol": 1.53, "rev-vdW-DF2": 1.37}, {"member": "monolayer WSe₂", "r²SCAN+rVV10": 1.7, "PBEsol": 1.62, "rev-vdW-DF2": 1.46}, {"member": "monolayer WS₂", "r²SCAN+rVV10": 1.69, "PBEsol": 1.62, "rev-vdW-DF2": 1.45}, {"member": "monolayer h-BN", "r²SCAN+rVV10": 1.95, "PBEsol": 1.89, "rev-vdW-DF2": 1.68}, {"member": "α-cristobalite SiO₂(101) with 2.4 OSiMe₃ and 2.4 OH per nm²", "note": "Its flat form's atoms differ in height by 1.2 Å, so that form isn't a level layer. Its own record lists doubts.", "r²SCAN+rVV10": 1.75, "PBEsol": 1.8, "rev-vdW-DF2": 1.58}, {"member": "α-cristobalite SiO₂(101) with 4.9 F per nm²", "r²SCAN+rVV10": 2.01, "PBEsol": 2.0, "rev-vdW-DF2": 1.76}, {"member": "α-cristobalite SiO₂(101) with 4.9 single silanols per nm²", "note": "Its own record lists doubts.", "r²SCAN+rVV10": 1.81, "PBEsol": 1.77, "rev-vdW-DF2": 1.58}, {"member": "β-Si₃N₄(10-10) with 4.5 NH₂ and 4.5 NH per nm²", "note": "Its own record lists doubts.", "r²SCAN+rVV10": 1.37, "PBEsol": 1.37, "rev-vdW-DF2": 1.17}, {"member": "θ-TaN(0001), with a full layer of NH in the places of the next N", "note": "In r²SCAN+rVV10 its lone adatom is another, from a wider search. Its own record lists doubts.", "PBEsol": 1.57, "r²SCAN+rVV10": 1.58, "RPBE": 1.14}], "agreement": {"margin": 0.04, "PBEsol against r²SCAN+rVV10": {"on_each_member's_sign": {"agree": 58, "disagree": 0, "too_close_to_tell": 5}, "on_each_pair's_order": {"agree": 1830, "disagree": 19, "too_close_to_tell": 104}, "mean_difference": -0.0457, "mean_absolute_difference_as_percent_of_the_mean_size": 6.4, "mean_absolute_difference_in_changes_between_members_as_percent_of_their_mean_size": 9.9}, "RPBE against r²SCAN+rVV10": {"on_each_member's_sign": {"agree": 23, "disagree": 4, "too_close_to_tell": 9}, "on_each_pair's_order": {"agree": 576, "disagree": 5, "too_close_to_tell": 49}, "mean_difference": -0.273, "mean_absolute_difference_as_percent_of_the_mean_size": 52.9, "mean_absolute_difference_in_changes_between_members_as_percent_of_their_mean_size": 22.5}, "rev-vdW-DF2 against r²SCAN+rVV10": {"on_each_member's_sign": {"agree": 31, "disagree": 0}, "on_each_pair's_order": {"agree": 434, "disagree": 0, "too_close_to_tell": 31}, "mean_difference": -0.183, "mean_absolute_difference_as_percent_of_the_mean_size": 13.4, "mean_absolute_difference_in_changes_between_members_as_percent_of_their_mean_size": 13.8}}}, {"quantity": "heaped less flat, for the whole cluster (positive if flat is lower), in eV", "methods_and_checks": ["Slab DFT in our DFT code, on the lowest flat and heaped clusters that a search with learned potentials and DFT found. Each semilocal method relaxed those, and any hybrid's or VASP's values are single points. A positive binding is a gain. One that breaks or much stretches a bond of the slab counts as reacted, and is used only where no other was found, or where most clusters react. A cluster is heaped if an atom sits on top of others, or stands over 1.2 Å above one and clearly further from the slab, so an upright one counts. Any other is called flat, and can be tilted, puckered or even three-dimensional. Either may be a saddle. This method missed our own marks against measurements. In r²SCAN+rVV10, dimers' binding on metals had a median error of 47% (0.09 eV; always guessing the measured median gives 34%), too strong in 6 of 14, with the right sign in 10 of 11 changes over 0.1 eV. Lone atoms' binding, nearly all on metals, had a median error of 26% (0.53 eV; always guessing the measured median gives 15%), too strong in 21 of 26, with the right sign in 48 of 62 changes over 0.1 eV. Whether the flat cluster of six is the lower gave the observed wetting in 50 of 59 pairs, and wrongly said 'wets' in 9 and 'does not wet' in 0, while guessing that metals alone are wetted gets 50. No nitride, silica or passivated face was among these. The search can miss a form's lowest cluster, and the slab, its mesh or a sheet's cell can be too small. A search of twice the effort from another seed, on 25 random pairs whose surface mostly stays intact, ended over 0.1 eV lower for 8 of 129 structures and as much higher for 1 (by at most 1.2 eV, or 11% of that one's binding against free atoms). It found 6 forms that the first hadn't, and missed 3. With a denser mesh (and a metal one layer thicker) or a wider sheet, the binding per atom of 12 clusters of four against free atoms moved by at most 0.09 eV (2%). Heaped less flat moved by at most 0.11 eV (10% of its mean size), but for one case whose new search missed the lowest heap, by 2.0 eV."], "members": [{"member": "Ag(111)", "r²SCAN+rVV10": 0.81, "RPBE": 0.32, "PBEsol": 0.75}, {"member": "Al(111)", "r²SCAN+rVV10": 0.89, "RPBE": 0.58, "PBEsol": 0.95}, {"member": "Co(0001)", "RPBE": 0.68, "r²SCAN+rVV10": 1.25}, {"member": "Cu(111)", "r²SCAN+rVV10": 1.04, "RPBE": 0.5, "PBEsol": 0.95}, {"member": "Ir(111)", "r²SCAN+rVV10": 1.28, "RPBE": 0.71, "PBEsol": 1.2}, {"member": "Mo(110), with half a layer of O in threefold hollows (2×1)", "note": "Its own record lists doubts.", "r²SCAN+rVV10": 0.69, "RPBE": 0.25, "PBEsol": 0.66}, {"member": "Rh(111)", "note": "Its own record lists doubts.", "PBEsol": 1.26, "r²SCAN+rVV10": 1.35, "RPBE": 0.81}, {"member": "Ru(0001)", "note": "Its own record lists doubts.", "r²SCAN+rVV10": 1.46, "RPBE": 0.97, "PBEsol": 1.4}, {"member": "Ru(0001), with a full layer of H in fcc hollows", "r²SCAN+rVV10": 0.29, "RPBE": -0.27, "PBEsol": 0.31}, {"member": "Ru(0001), with a quarter layer of O in hcp hollows (2×2)", "note": "Its own record lists doubts.", "r²SCAN+rVV10": 0.94, "RPBE": 0.36, "PBEsol": 0.88}, {"member": "Si(100)-(2×1), with one H on each dimer atom", "note": "Its flat form's atoms differ in height by 1.1 Å, so that form isn't a level layer.", "r²SCAN+rVV10": 0.06, "PBEsol": 0.29, "rev-vdW-DF2": -0.08}, {"member": "Si(111), with one H on each top Si atom", "note": "Its flat form's atoms differ in height by 1.1 Å, so that form isn't a level layer.", "r²SCAN+rVV10": -0.39, "PBEsol": -0.54, "rev-vdW-DF2": -0.24}, {"member": "TiN(111), with a full layer of F in the places of the next N", "r²SCAN+rVV10": -0.07, "RPBE": -0.09}, {"member": "TiN(111), with a full layer of NH in the places of the next N", "note": "Its own record lists doubts.", "r²SCAN+rVV10": -0.31, "RPBE": 0.52, "PBEsol": -0.42}, {"member": "TiN(111), with a full layer of O in the places of the next N", "r²SCAN+rVV10": -0.28, "PBEsol": -0.45}, {"member": "W(110)", "r²SCAN+rVV10": 1.44, "RPBE": 1.0, "PBEsol": 1.37}, {"member": "W(110), with half a layer of O in threefold hollows (2×1)", "r²SCAN+rVV10": 0.72, "RPBE": 0.27, "PBEsol": 0.67}, {"member": "a free monolayer of MoS₂, with one top S in 16 missing", "note": "Its flat form's atoms differ in height by 1.8 Å, so that form isn't a level layer. Its own record lists doubts.", "r²SCAN+rVV10": -0.05, "PBEsol": -0.06, "rev-vdW-DF2": -0.1}, {"member": "bare AlN(10-10)", "r²SCAN+rVV10": 0.89, "PBEsol": 0.85, "rev-vdW-DF2": 0.74}, {"member": "bare CoSi₂(111), ending in a Si–Co–Si trilayer", "r²SCAN+rVV10": 1.29, "RPBE": 0.59}, {"member": "bare GaAs(110)", "note": "Its own record lists doubts.", "r²SCAN+rVV10": 1.2, "PBEsol": 1.27, "rev-vdW-DF2": 1.06}, {"member": "bare GaN(10-10)", "r²SCAN+rVV10": 0.83, "PBEsol": 0.61, "rev-vdW-DF2": 0.53}, {"member": "bare Ge(100), with buckled dimers (p(2×2))", "note": "Its heaped form reaches 1.2 Å deeper than the flat one, into the surface or a hollow of it, and so isn't a mound on top. In PBEsol and rev-vdW-DF2 its lone adatom is another, from a wider search. Its own record lists doubts.", "r²SCAN+rVV10": 0.76, "PBEsol": 0.7, "rev-vdW-DF2": 0.81}, {"member": "bare InP(110)", "r²SCAN+rVV10": 1.41, "PBEsol": 1.49, "rev-vdW-DF2": 1.17}, {"member": "bare MgO(100)", "note": "Its flat form's atoms differ in height by 1.2 Å, so that form isn't a level layer.", "r²SCAN+rVV10": -0.18, "PBEsol": -0.22, "rev-vdW-DF2": -0.11}, {"member": "bare NiAl(110)", "r²SCAN+rVV10": 1.0, "RPBE": 0.54}, {"member": "bare RuAl(110)", "note": "Its own record lists doubts.", "PBEsol": 1.18, "r²SCAN+rVV10": 1.25, "RPBE": 0.77}, {"member": "bare RuO₂(110)", "note": "Its own record lists doubts.", "PBEsol": 0.16, "r²SCAN+rVV10": 0.35, "RPBE": -0.3}, {"member": "bare Si(100), with buckled dimers (p(2×2))", "note": "In PBEsol its lone adatom is another, from a wider search. Its own record lists doubts.", "r²SCAN+rVV10": 1.67, "PBEsol": 1.27, "rev-vdW-DF2": 1.11}, {"member": "bare TaC(100)", "r²SCAN+rVV10": 0.4, "RPBE": 0.07, "PBEsol": 0.32}, {"member": "bare TiC(100)", "r²SCAN+rVV10": 0.06, "RPBE": -0.34, "PBEsol": 0.04}, {"member": "bare TiN(100)", "note": "Its own record lists doubts.", "r²SCAN+rVV10": 0.6, "RPBE": 0.63, "PBEsol": 0.41}, {"member": "bare WC(0001), ending in W", "r²SCAN+rVV10": 1.04, "RPBE": 0.58, "PBEsol": 1.05}, {"member": "bare cubic TaN(100), distorted", "note": "Its own record lists doubts.", "PBEsol": 0.66, "RPBE": 0.34}, {"member": "bare monoclinic HfO₂(-111)", "r²SCAN+rVV10": 0.32, "PBEsol": 0.2, "rev-vdW-DF2": 0.13}, {"member": "bare rutile TiO₂(110)", "note": "Its own record lists doubts.", "r²SCAN+rVV10": -0.05, "PBEsol": -0.23, "rev-vdW-DF2": -0.18}, {"member": "bare wurtzite ZnO(10-10)", "r²SCAN+rVV10": 0.42, "PBEsol": 0.26, "rev-vdW-DF2": 0.24}, {"member": "bare α-Al₂O₃(0001)", "note": "Its flat form's atoms differ in height by 1.2 Å, so that form isn't a level layer.", "r²SCAN+rVV10": 0.2, "PBEsol": 0.13, "rev-vdW-DF2": 0.16}, {"member": "bare β-Si₃N₄(0001)", "note": "Its flat form's atoms differ in height by 1.0 Å, so that form isn't a level layer.", "r²SCAN+rVV10": 1.26, "PBEsol": 1.24, "rev-vdW-DF2": 1.01}, {"member": "bare θ-TaN(0001), ending in Ta", "note": "Its own record lists doubts.", "PBEsol": 1.64, "RPBE": 1.25}, {"member": "graphene", "r²SCAN+rVV10": -0.22}, {"member": "hydroxylated monoclinic HfO₂(-111), with 2.3 terminal OH and 2.3 bridging OH per nm²", "r²SCAN+rVV10": 0.33, "PBEsol": 0.17, "rev-vdW-DF2": 0.2}, {"member": "monolayer 1T-HfS₂", "note": "Its own record lists doubts.", "r²SCAN+rVV10": -0.34, "PBEsol": -0.44, "rev-vdW-DF2": -0.32}, {"member": "monolayer 1T-SnS₂", "note": "Its own record lists doubts.", "r²SCAN+rVV10": -0.41, "PBEsol": -0.49, "rev-vdW-DF2": -0.39}, {"member": "monolayer MoSe₂", "note": "Its own record lists doubts.", "r²SCAN+rVV10": -0.21, "PBEsol": -0.27, "rev-vdW-DF2": -0.23}, {"member": "monolayer MoS₂", "note": "Its own record lists doubts.", "r²SCAN+rVV10": -0.25, "PBEsol": -0.34, "rev-vdW-DF2": -0.28}, {"member": "monolayer WSe₂", "r²SCAN+rVV10": -0.21, "PBEsol": -0.28}, {"member": "monolayer WS₂", "r²SCAN+rVV10": -0.25, "PBEsol": -0.35, "rev-vdW-DF2": -0.28}, {"member": "α-cristobalite SiO₂(101) with 2.4 OSiMe₃ and 2.4 OH per nm²", "note": "Its flat form's atoms differ in height by 1.2 Å, so that form isn't a level layer. Its own record lists doubts.", "r²SCAN+rVV10": -0.14, "PBEsol": -0.14, "rev-vdW-DF2": -0.22}, {"member": "α-cristobalite SiO₂(101) with 4.9 F per nm²", "r²SCAN+rVV10": 0.03, "PBEsol": -0.01, "rev-vdW-DF2": 0.02}, {"member": "α-cristobalite SiO₂(101) with 4.9 single silanols per nm²", "note": "Its own record lists doubts.", "r²SCAN+rVV10": -0.02, "PBEsol": -0.1, "rev-vdW-DF2": -0.05}, {"member": "β-Si₃N₄(10-10) with 4.5 NH₂ and 4.5 NH per nm²", "note": "Its own record lists doubts.", "r²SCAN+rVV10": 0.61, "PBEsol": 0.56, "rev-vdW-DF2": 0.56}, {"member": "θ-TaN(0001), with a full layer of NH in the places of the next N", "note": "In r²SCAN+rVV10 its lone adatom is another, from a wider search. Its own record lists doubts.", "PBEsol": -0.61, "r²SCAN+rVV10": -0.78, "RPBE": 0.29}], "agreement": {"margin": 0.05, "PBEsol against r²SCAN+rVV10": {"on_each_member's_sign": {"agree": 41, "disagree": 0, "too_close_to_tell": 5}, "on_each_pair's_order": {"agree": 953, "disagree": 12, "too_close_to_tell": 70}, "mean_difference": -0.067, "mean_absolute_difference_as_percent_of_the_mean_size": 15.3, "mean_absolute_difference_in_changes_between_members_as_percent_of_their_mean_size": 14.1}, "RPBE against r²SCAN+rVV10": {"on_each_member's_sign": {"agree": 18, "disagree": 5}, "on_each_pair's_order": {"agree": 197, "disagree": 24, "too_close_to_tell": 32}, "mean_difference": -0.328, "mean_absolute_difference_as_percent_of_the_mean_size": 59.1, "mean_absolute_difference_in_changes_between_members_as_percent_of_their_mean_size": 57.4}, "rev-vdW-DF2 against r²SCAN+rVV10": {"on_each_member's_sign": {"agree": 20, "disagree": 1, "too_close_to_tell": 4}, "on_each_pair's_order": {"agree": 264, "disagree": 4, "too_close_to_tell": 32}, "mean_difference": -0.0976, "mean_absolute_difference_as_percent_of_the_mean_size": 24.9, "mean_absolute_difference_in_changes_between_members_as_percent_of_their_mean_size": 22.3}}}]}